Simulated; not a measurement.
{"formula": "CaLa7Sc8O24", "space_group": "Pm", "property": "magnetic ground state among collinear orders", "method": {"name": "r²SCAN", "program": "dft", "known_error": "On oxides and halides that come out as metals without a U in our tests, it told rightly whether a magnet has a net moment or is an antiferromagnet in 25 of 44, and gave moments to 32 of 38 that have no magnetic order. Its competing phases and elements may have used any of our builds. Put on one zero, their energies agreed within 0.13 meV per atom in nine of ten, but about one magnetic run in fifty ended in another state."}, "notes": ["The moments are spins alone, and a site's is that within a sphere whose radius is about 0.4 of its atom's shortest bond.", "A label such as O1 counts that element's sites, in the structure's order.", "This is the lowest state found from two collinear starts.", "Without a U, r²SCAN can turn an insulating oxide or halide with moments into a metal.", "r²SCAN can give a metal moments that are too large, or that the real one lacks, and can choose the wrong order."], "caution": "Some of these results are doubtful; see the notes after them.", "structure": {"cell": {"a": 8.094, "b": 8.083, "c": 8.105, "beta": 91.25}, "sites": [["Ca", "1a", -0.0001, 0, 0.0002], ["La", "1a", 0.0112, 0, 0.5102], ["La", "1a", 0.4995, 0, 0.4992], ["La", "1a", 0.5121, 0, 0.0084], ["La", "1b", 0.4529, 0.5, 0.0429], ["La", "1b", 0.4658, 0.5, 0.5553], ["La", "1b", 0.9557, 0.5, 0.5461], ["La", "1b", 0.9661, 0.5, 0.0558], ["Sc", "2c", 0.2308, 0.2472, 0.7798], ["Sc", "2c", 0.2309, 0.2471, 0.2744], ["Sc", "2c", 0.7341, 0.2486, 0.2745], ["Sc", "2c", 0.7362, 0.2477, 0.7798], ["O", "1a", 0.1631, 0, 0.2445], ["O", "1a", 0.2624, 0, 0.8438], ["O", "1a", 0.6685, 0, 0.7426], ["O", "1a", 0.7625, 0, 0.3464], ["O", "1b", 0.2032, 0.5, 0.7132], ["O", "1b", 0.2976, 0.5, 0.3107], ["O", "1b", 0.6994, 0.5, 0.2126], ["O", "1b", 0.7957, 0.5, 0.811], ["O", "2c", 0.1911, 0.308, 0.0269], ["O", "2c", 0.2785, 0.198, 0.5267], ["O", "2c", 0.4825, 0.1971, 0.2304], ["O", "2c", 0.4835, 0.2988, 0.8234], ["O", "2c", 0.6863, 0.3017, 0.5268], ["O", "2c", 0.7817, 0.1963, 0.0275], ["O", "2c", 0.9829, 0.2054, 0.7234], ["O", "2c", 0.9828, 0.3041, 0.3227]], "relaxed_in": "r²SCAN", "starting_structure": "a guess, made by putting other elements into another crystal's structure, and relaxing or resizing it with learned potentials"}, "values": {"magnetic_order": "ferromagnetic", "kind_of_order_is_decided_in_this_method": false, "net_moment_μB_per_formula_unit": 0.79, "magnetisation_T": 0.017, "site_moments_μB": {"O1": 0.04, "O4": 0.04, "O5": 0.04, "O6": 0.04, "O8": 0.04, "O10": 0.03, "O12": 0.03, "O13": 0.05, "O14": 0.03, "O15": 0.04, "O16": 0.03}, "spin_polarisation_at_fermi_level_percent": -52}, "ground_state": {"method": "r²SCAN", "program": "dft", "energy_above_hull_meV_per_atom": 27}, "notes_on_the_results": {"notes": ["The polarisation is averaged over about 0.1 eV, and is negative since it favours the minority spin.", "The magnetic order is undecided, since no order with opposed spins was tried. The values are for parallel spins.", "The ground state's Fermi level lies less than 0.1 eV below a gap of about 4.5 eV, with 1 hole between them for every 40 atoms. A functional without exact exchange, or a high symmetry, can spread out a carrier that the real crystal traps. The majority spin has a gap of 4.61 eV, with the Fermi level within 0.05 eV of its lower edge."]}}